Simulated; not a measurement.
{"series": "Adsorption of AlMe3 on rutile TiO₂(110), beyond DFT", "what_changes": "how the surface is ended", "about": "These values are gathered from the members' own records, and the series may have further members that aren't given here. A pair of members is compared in the methods that have both. The methods disagree on it if two put it in opposite orders, each by more than any stated margin, and it's otherwise too close to tell if one is within that margin. Signs are counted likewise. A percentage is null where the mean size is within the margin. Agreement between methods doesn't show that they're right.", "quantities": [{"quantity": "adsorption energy, in eV", "methods_and_checks": ["Plane-wave PAW DFT, with one adsorbate in a periodic slab's cell. A learned potential proposed the poses, r²SCAN+rVV10 relaxed the best, and the other functionals took its lowest structure, which they relaxed again on metals and left as it was elsewhere, so another form may be lower in them. Each value is for the lowest structure found in which the adsorbate stays whole, counted from the clean slab and the free adsorbate, and is negative for binding. A member that reacted in every start, or in effect in its lowest structure, is missing. Reactions weren't searched for and no barrier was calculated, so a member with no remark on a lower product may be only metastable too. Members can also differ in their cell, as each one's coverage shows, and unlike surfaces in their slab's thickness and in how fully they're ended. The methods beyond DFT are single points on r²SCAN+rVV10's structures. The RPA takes the whole slab and PBEsol's orbitals, and rSE adds renormalised single excitations. A CCSD(T)-corrected value is RPA+rSE's on the slab, or failing that r²SCAN+rVV10's, plus CCSD(T)'s difference from it on a capped cluster."], "members": [{"member": "bare rutile TiO₂(110)", "note": "0.9 per nm²; C bonded to the surface's Ti at 2.17 Å, with 1 Al–C bond much stretched; counted from the monomer, though its vapour can be largely dimers; the search also met a lower product of a reaction, at -3.46 eV in r²SCAN+rVV10; in r²SCAN+rVV10 its class is unchecked against measurements; its own record has a doubt; in RPA+rSE its class is unchecked against measurements", "RPA+rSE": -1.57, "RPA": -1.33, "r²SCAN+rVV10": -1.56, "rev-vdW-DF2": -1.26, "RPBE-D3": -1.27, "HSE06-D3": -1.73, "ωB97M-V": -1.67}, {"member": "chlorinated rutile TiO₂(110), with 2.6 terminal Cl and 2.6 bridging Cl per nm²", "note": "0.9 per nm²; C bonded to the surface's Ti at 2.16 Å; counted from the monomer, though its vapour can be largely dimers; the search also met a lower product of a reaction, at -3.41 eV in r²SCAN+rVV10; that product may have a partly filled band, so its energy may depend more than usual on the coverage; in r²SCAN+rVV10 its class is unchecked against measurements; its own record has a doubt; in RPA+rSE its class is unchecked against measurements", "RPA+rSE": -1.05, "RPA": -0.98, "r²SCAN+rVV10": -1.18, "rev-vdW-DF2": -0.93, "RPBE-D3": -0.99, "HSE06-D3": -1.35, "ωB97M-V": -1.29}], "agreement": {"margin": 0.05, "all methods": {"on_each_member's_sign": {"agree": 2, "disagree": 0}, "on_each_pair's_order": {"agree": 1, "disagree": 0}}, "RPA against RPA+rSE": {"on_each_member's_sign": {"agree": 2, "disagree": 0}, "on_each_pair's_order": {"agree": 1, "disagree": 0}, "mean_difference": 0.155, "mean_absolute_difference_as_percent_of_the_mean_size": 11.8, "mean_absolute_difference_in_changes_between_members_as_percent_of_their_mean_size": 32.7}, "r²SCAN+rVV10 against RPA+rSE": {"on_each_member's_sign": {"agree": 2, "disagree": 0}, "on_each_pair's_order": {"agree": 1, "disagree": 0}, "mean_difference": -0.06, "mean_absolute_difference_as_percent_of_the_mean_size": 5.3, "mean_absolute_difference_in_changes_between_members_as_percent_of_their_mean_size": 26.9}, "rev-vdW-DF2 against RPA+rSE": {"on_each_member's_sign": {"agree": 2, "disagree": 0}, "on_each_pair's_order": {"agree": 1, "disagree": 0}, "mean_difference": 0.215, "mean_absolute_difference_as_percent_of_the_mean_size": 16.4, "mean_absolute_difference_in_changes_between_members_as_percent_of_their_mean_size": 36.5}, "RPBE-D3 against RPA+rSE": {"on_each_member's_sign": {"agree": 2, "disagree": 0}, "on_each_pair's_order": {"agree": 1, "disagree": 0}, "mean_difference": 0.18, "mean_absolute_difference_as_percent_of_the_mean_size": 13.7, "mean_absolute_difference_in_changes_between_members_as_percent_of_their_mean_size": 46.2}, "HSE06-D3 against RPA+rSE": {"on_each_member's_sign": {"agree": 2, "disagree": 0}, "on_each_pair's_order": {"agree": 1, "disagree": 0}, "mean_difference": -0.23, "mean_absolute_difference_as_percent_of_the_mean_size": 17.6, "mean_absolute_difference_in_changes_between_members_as_percent_of_their_mean_size": 26.9}, "ωB97M-V against RPA+rSE": {"on_each_member's_sign": {"agree": 2, "disagree": 0}, "on_each_pair's_order": {"agree": 1, "disagree": 0}, "mean_difference": -0.17, "mean_absolute_difference_as_percent_of_the_mean_size": 13.0, "mean_absolute_difference_in_changes_between_members_as_percent_of_their_mean_size": 26.9}}}]}